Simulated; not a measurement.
{"formula": "Cu2ZnF8", "space_group": "P4/mcc", "property": "magnetic ground state among collinear orders", "method": {"name": "r²SCAN", "program": "dft", "known_error": "On insulators without a U in our tests, it told rightly whether a magnet has a net moment or is an antiferromagnet in 124 of 135, missed measured ordered moments by 0.4 μB on average, and gave an order to 9 of 22 that really have none. Its competing phases and elements may have used any of our builds. Put on one zero, their energies agreed within 0.13 meV per atom in nine of ten, but about one magnetic run in fifty ended in another state."}, "notes": ["In our tests on oxides and fluorides of Cu or Ag that is beyond divalent, the gap in r²SCAN was typically 45 to 65% narrower than HSE06's, which may itself be too wide."], "structure": {"cell": {"a": 5.22, "c": 9.495}, "sites": [["Zn", "2a", 0, 0, 0.25], ["Cu", "4e", 0, 0.5, 0], ["F", "16n", 0.1532, 0.3113, 0.1286]], "relaxed_in": "r²SCAN", "starting_structure": "a guess, made by putting other elements into a known structure and scaling its cell"}, "values": {"magnetic_order": "none", "kind_of_order_is_decided_in_this_method": true, "net_moment_μB_per_formula_unit": 0.0}, "ground_state": {"method": "r²SCAN", "program": "dft", "energy_above_hull_meV_per_atom": 125}, "notes_on_the_results": {"notes": ["Another structure of this formula, one built by analogy with a form of ZnAu₂F₈, in space group P2_1/c, lies 31 meV per atom below the crystal.", "No moments survive from a start with parallel spins."]}}